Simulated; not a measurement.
{"series": "Thermal ALD on RhAl(110) with Al(CH3CH(CH2)CH3)3", "what_changes": "the metal's precursor", "about": "These values are gathered from the members' own records, and the series may have further members that aren't given here. A pair of members is compared in the methods that have both. The methods disagree on it if two put it in opposite orders, each by more than any stated margin, and it's otherwise too close to tell if one is within that margin. Signs are counted likewise. A percentage is null where the mean size is within the margin. Agreement between methods doesn't show that they're right.", "quantities": [{"quantity": "the lowest temperature at which the film grows, limited or not, in K", "methods_and_checks": ["Our own mean-field simulations of thermal ALD on one face of the film, every 25 °C from 50 to 650 °C, with rate constants from plane-wave DFT: rev-vdW-DF2's structures and vibrations, and each functional's single points. Doses are 10 Pa of the precursor for 2 s and 100 Pa of each co-reactant for 10 s. optB88-vdW is close kin to rev-vdW-DF2, and RPBE has no dispersion, which can give a molecule a false barrier to landing. The model has only the film's own surface and buries free carbon only where a quantity says so, so it can miss the decomposition that ends a real window. It assumes that by-products never return, so that an uphill cycle can run, that a dose of Si or B limits itself, and that just one layer of a compound film can react in a cycle, and mixes freely. It also assumes that H and a co-reactant's own species don't crowd the precursor's, though in DFT's layers they do. Many windows rest on that, so a note gives rev-vdW-DF2's value with shared crowding where it differs. Each cycle has its own list of steps, whose choice can change a carbon-bearing precursor's growth hundreds of times, and decide whether there is any. A full layer can jam, since a step's products need their whole size in it, which can give a false lack of growth. Growth can be very sensitive to those sizes: making one residue 7% smaller cut one cycle's a hundredfold, and giving fragments that differ only in H their own sizes, in place of one, moved some onsets by over 200 K, in several functionals alike. Growth counts as the film's where it's near its composition, the precursor doesn't go on depositing with its residues, and no one foreign solid stays favoured, with over one atom a nm² of its foreign elements on the face, through all the doses (in unlimited growth, the precursor's) of the last cycle, or of most of the last ones where they swing. One usually is after some dose, so a real film may be impure. Growth doesn't count as self-limited where a longer dose of the precursor, or of a co-reactant with Al or Zn, was found to raise the deposit steeply, to several layers. All four functionals put every checked deposition from a halide, a carbonyl or RuO4 too far uphill, by about half of its enthalpy's mean size, so a lack of growth, or etching, may be false even where they agree. This model missed our pass mark against published processes (70% of each outcome right, and temperatures within 50 K, better than guessing their median and 75% in order). So did an earlier version, whose cases guided its changes. It ran at its own doses, on flat faces, and is fitted to no case, but wasn't built blind to any. Growth counted, self-limited or not, at any temperature that the paper tried, unless one foreign solid stayed favoured. The figures are rev-vdW-DF2's. Its new cases are too few for a pass. Of 6 processes that grew the metal, it grew it in 3, but all of those are just old cases with one more dose. In 6 that grew an oxide or a nitride, it grew no metal, but nothing else either. For 7 precursors, its temperatures of decomposition were a mean 219 K from the published ones (42% of the absolute temperature; +162 K with its sign), or 120 K (23%; +40 K) if their carbon can become graphite, against 85 K for guessing their median. Many of the published ones are only upper bounds, and one is disputed. On the old cases, which are no test of the changes, it grew the metal in 19 of the 24 that did (RPBE in 4, and rev-vdW-DF2 in 2 if every adsorbate crowds every other), and wrongly in 3 of the 11 that didn't. It was off by 78 K (16%; +58 K) in 18 lowest reported temperatures of growth, against 47 K for guessing, and by 267 K (50%; +255 K) in 8 of decomposition, or 126 K (24%; +37 K) with graphite, against 86 K. Temperatures outside 50 to 650 °C count as those ends, and without graphite 9 of the 15 precursors didn't decompose below 650 °C. Most of the processes that grew the metal burn the ligands of Ru, Rh or Ir, and none confirms the model's growth from a chloride, or of a silicide or an aluminide. The model also missed our pass mark on published processes for Co, Cu, Ni, Pt, W and four nitrides, with no silicide or aluminide among them. They were listed beforehand, but the model was then changed after runs on closely related cycles, and a few weren't calculated. In rev-vdW-DF2 it grew the metal in 13 of 15 that did (7 if every adsorbate crowds every other, and 4 in RPBE), though two of those were only a Cu precursor's own decomposition. The count stayed at 13 until more of nitrogen's steps were added, which made it 14, but that came after these results had been seen, so the gain is no test. It grew the metal in just 2 of 12 more that had been set aside as poorer tests. It grew a conducting nitride in 2 of 10 that did, and only from 450 °C. Of 28 that gave an oxide, another nitride or nothing, it wrongly grew the conductor in 11 (4 with that crowding), and nothing in 14. With O₂ or O₃ as the only co-reactant, all 12 processes of Co, Cu, Ni and W really gave oxides, but it gave the metal in 7. It was off by a mean 122 K (23% of the absolute temperature; +89 K with its sign) in 11 lowest reported temperatures of growth, most of all on the nitrides, against 79 K for guessing their median. In 11 temperatures of decomposition, many only bounds and none on Cu or Ni, it was off by 264 K (51%; +264 K), or 135 K (26%; +84 K) with graphite, against 66 K. Those figures count as 650 °C the 2 that didn't grow below that, and the 7 that didn't decompose (1 with graphite)."], "members": [{"member": "Rh(C2H4)2Cp", "note": "None up to 923 K in rev-vdW-DF2, r²SCAN+rVV10, optB88-vdW and RPBE. The precursor's carbon has no sink in the model's main runs, so any that stays shuts the face, and limits the growth by assumption. A lack of deposition by the precursor alone, or a window's upper end, is therefore no sign that it's stable. In the other limit, if its carbon can also become graphite with no barrier, which may be too easy, the precursor alone first goes on depositing at 425 °C in rev-vdW-DF2. Only bare C atoms and chains become graphite, so any other fragments can jam the face, and delay that by over 100 K."}, {"member": "Rh(CH2CHCH2)(CO)2", "note": "None up to 923 K in rev-vdW-DF2, optB88-vdW and RPBE. The cycles already deposit from 448 K in rev-vdW-DF2 (solid C) and 448 K in optB88-vdW (solid C), and only the favouring of that solid keeps this from counting. How much of it would form wasn't calculated. At 225 °C in rev-vdW-DF2; 250 to 275 °C in r²SCAN+rVV10; 225 °C in optB88-vdW; 175 to 225 and 325 to 350 °C in RPBE the deposit rises in step with the precursor's dose, though the precursor alone deposits almost nothing. That run has only the shared steps, and may crowd the precursor's own O, N or Si differently, so either result may be false. The precursor's carbon has no sink in the model's main runs, so any that stays shuts the face, and limits the growth by assumption. A lack of deposition by the precursor alone, or a window's upper end, is therefore no sign that it's stable. In the other limit, if its carbon can also become graphite with no barrier, which may be too easy, the precursor alone first goes on depositing at 375 °C in rev-vdW-DF2. Only bare C atoms and chains become graphite, so any other fragments can jam the face, and delay that by over 100 K. At 100 °C in rev-vdW-DF2; 75 °C in optB88-vdW the cycles don't settle, but swing, and their mean is given. Such swings need the model's uniform layer, and may not be real.", "r²SCAN+rVV10": 423.0}, {"member": "Rh(CH2CHCH2)3", "note": "None up to 923 K in rev-vdW-DF2, r²SCAN+rVV10, optB88-vdW and RPBE. The precursor's carbon has no sink in the model's main runs, so any that stays shuts the face, and limits the growth by assumption. A lack of deposition by the precursor alone, or a window's upper end, is therefore no sign that it's stable. In the other limit, if its carbon can also become graphite with no barrier, which may be too easy, the precursor alone first goes on depositing at 325 °C in rev-vdW-DF2. Only bare C atoms and chains become graphite, so any other fragments can jam the face, and delay that by over 100 K."}, {"member": "Rh(Me-amd)(CO)2", "note": "None up to 923 K in rev-vdW-DF2, r²SCAN+rVV10, optB88-vdW and RPBE. The cycles already deposit from 773 K in r²SCAN+rVV10 (solid C), and only the favouring of that solid keeps this from counting. How much of it would form wasn't calculated. Any metal from the precursor by itself grows at this compound face's rates, though it would soon cover the face, so such growth may be false. As the precursor lands, a ligand already lets go of much of its hold on the metal, so its binding includes that, and its first barriers aren't those of the whole molecule. Whether a search finds such a form is partly chance, and can make similar precursors' binding differ by over 2 eV. The precursor's carbon has no sink in the model's main runs, so any that stays shuts the face, and limits the growth by assumption. A lack of deposition by the precursor alone, or a window's upper end, is therefore no sign that it's stable. In the other limit, if its carbon can also become graphite with no barrier, which may be too easy, the precursor alone first goes on depositing at 100 °C in rev-vdW-DF2. Only bare C atoms and chains become graphite, so any other fragments can jam the face, and delay that by over 100 K."}, {"member": "Rh(acac)(CO)2", "note": "None up to 923 K in rev-vdW-DF2, r²SCAN+rVV10, optB88-vdW and RPBE. The precursor's carbon has no sink in the model's main runs, so any that stays shuts the face, and limits the growth by assumption. A lack of deposition by the precursor alone, or a window's upper end, is therefore no sign that it's stable. In the other limit, if its carbon can also become graphite with no barrier, which may be too easy, the precursor alone still stops up to 650 °C in rev-vdW-DF2. Other residues, or fragments that don't reach bare C, can still shut the face, so that is no sign of stability either. Near or below the simulated amounts of O*, DFT's layers rebuild the face or react, so their saturation is unsure, and a real face may go on reacting."}, {"member": "Rh(acac)3", "note": "None up to 923 K in rev-vdW-DF2, r²SCAN+rVV10, optB88-vdW and RPBE. The precursor's carbon has no sink in the model's main runs, so any that stays shuts the face, and limits the growth by assumption. A lack of deposition by the precursor alone, or a window's upper end, is therefore no sign that it's stable. In the other limit, if its carbon can also become graphite with no barrier, which may be too easy, the precursor alone still stops up to 650 °C in rev-vdW-DF2. Other residues, or fragments that don't reach bare C, can still shut the face, so that is no sign of stability either."}, {"member": "RhCl3", "note": "None up to 923 K in rev-vdW-DF2, r²SCAN+rVV10, optB88-vdW and RPBE. With shared crowding, 423 K. The cycles already deposit from 348 K in rev-vdW-DF2 (solid C), 398 K in r²SCAN+rVV10 (solid C) and 373 K in optB88-vdW (solid C), and only the favouring of that solid keeps this from counting. How much of it would form wasn't calculated. Any metal from the precursor by itself grows at this compound face's rates, though it would soon cover the face, so such growth may be false. AlCl3 leaves as fast as its vapour pressure in the model allows at 50 °C in optB88-vdW. That rate is an upper bound, and the pressure can be several powers of ten off, so any etching, onset or end of growth there is unsure. In rev-vdW-DF2, if it is as volatile as RhI3, RhCl3's dose is over 10,000 times its vapour pressure at 50 to 575 °C, so it would probably just condense there. The model doesn't let it, so any growth there may be false. At 175 to 200 °C in r²SCAN+rVV10 the cycles don't settle, but swing, and their mean is given. Such swings need the model's uniform layer, and may not be real. Near or below the simulated amounts of Cl*, DFT's layers rebuild the face or react, so their saturation is unsure, and a real face may go on reacting."}, {"member": "RhCp(CO)2", "note": "None up to 923 K in rev-vdW-DF2, r²SCAN+rVV10, optB88-vdW and RPBE. The cycles already deposit from 348 K in optB88-vdW (solid Al2O3), and only the favouring of that solid keeps this from counting. How much of it would form wasn't calculated. The precursor's carbon has no sink in the model's main runs, so any that stays shuts the face, and limits the growth by assumption. A lack of deposition by the precursor alone, or a window's upper end, is therefore no sign that it's stable. In the other limit, if its carbon can also become graphite with no barrier, which may be too easy, the precursor alone first goes on depositing at 475 °C in rev-vdW-DF2. Only bare C atoms and chains become graphite, so any other fragments can jam the face, and delay that by over 100 K. At 50 °C in optB88-vdW the cycles don't settle, but swing, and their mean is given. Such swings need the model's uniform layer, and may not be real."}, {"member": "RhF6", "note": "None up to 923 K in rev-vdW-DF2, r²SCAN+rVV10, optB88-vdW and RPBE. AlF or AlF3 or RhF5 leaves as fast as its vapour pressure in the model allows at 375, 425 and 475 to 500 °C in rev-vdW-DF2; 500 to 650 °C in r²SCAN+rVV10; 125, 400 to 425 and 475 to 550 °C in optB88-vdW. That rate is an upper bound, and the pressure can be several powers of ten off, so any etching, onset or end of growth there is unsure. Near or below the simulated amounts of F*, DFT's layers rebuild the face or react, so their saturation is unsure, and a real face may go on reacting."}, {"member": "RhH(PF3)4", "note": "None up to 923 K in rev-vdW-DF2, r²SCAN+rVV10, optB88-vdW and RPBE. The cycles already deposit from 648 K in r²SCAN+rVV10 (solid C), and only the favouring of that solid keeps this from counting. How much of it would form wasn't calculated. Any metal from the precursor by itself grows at this compound face's rates, though it would soon cover the face, so such growth may be false. AlF3 leaves as fast as its vapour pressure in the model allows at 375 °C in rev-vdW-DF2; 425 °C in optB88-vdW. That rate is an upper bound, and the pressure can be several powers of ten off, so any etching, onset or end of growth there is unsure. Near or below the simulated amounts of AlF*, DFT's layers rebuild the face or react, so their saturation is unsure, and a real face may go on reacting."}, {"member": "[RhCl(CO)2]2", "note": "None up to 923 K in rev-vdW-DF2, optB88-vdW and RPBE. With shared crowding, 523 K. The cycles already deposit from 373 K in rev-vdW-DF2 (solid Al2O3), 373 K in r²SCAN+rVV10 (solid Al2O3) and 423 K in optB88-vdW (solid C), and only the favouring of that solid keeps this from counting. How much of it would form wasn't calculated. Any metal from the precursor by itself grows at this compound face's rates, though it would soon cover the face, so such growth may be false. The precursor's carbon has no sink in the model's main runs, so any that stays shuts the face, and limits the growth by assumption. A lack of deposition by the precursor alone, or a window's upper end, is therefore no sign that it's stable. In the other limit, if its carbon can also become graphite with no barrier, which may be too easy, the precursor alone first goes on depositing at 250 °C in rev-vdW-DF2. Only bare C atoms and chains become graphite, so any other fragments can jam the face, and delay that by over 100 K. RhCl3 (which is assumed to be as volatile as RhI3) leaves as fast as its vapour pressure in the model allows at 475 to 575 °C in rev-vdW-DF2; 550 to 650 °C in r²SCAN+rVV10; 525 to 600 °C in optB88-vdW. That rate is an upper bound, and the pressure can be several powers of ten off, so any etching, onset or end of growth there is unsure. At 175 °C in r²SCAN+rVV10 the cycles don't settle, but swing, and their mean is given. Such swings need the model's uniform layer, and may not be real. In rev-vdW-DF2 at 275 to 375 °C a dose converts or removes nearly all of the main solid in the one layer within reach, so with a deeper reach it might go on.", "r²SCAN+rVV10": 448.0}, {"member": "[RhCl(PF3)2]2", "note": "None up to 923 K in rev-vdW-DF2 and RPBE. With shared crowding, 723 K. The cycles already deposit from 373 K in rev-vdW-DF2 (solid AlP), and only the favouring of that solid keeps this from counting. How much of it would form wasn't calculated. Any metal from the precursor by itself grows at this compound face's rates, though it would soon cover the face, so such growth may be false. AlF3 leaves as fast as its vapour pressure in the model allows at 500 to 525 °C in r²SCAN+rVV10. That rate is an upper bound, and the pressure can be several powers of ten off, so any etching, onset or end of growth there is unsure. At 75 °C in r²SCAN+rVV10, where no growth is given, Rh starts to deposit within 200 more cycles, though perhaps not as the pure film. A functional was run so long at one temperature at most, so growth may start late at others too. At 100 °C in rev-vdW-DF2; 100 and 250 °C in optB88-vdW the cycles don't settle, but swing, and their mean is given. Such swings need the model's uniform layer, and may not be real. In rev-vdW-DF2 at 350 to 400 °C a dose converts or removes nearly all of the main solid in the one layer within reach, so with a deeper reach it might go on. Near or below the simulated amounts of AlF*, DFT's layers rebuild the face or react, so their saturation is unsure, and a real face may go on reacting.", "r²SCAN+rVV10": 448.0, "optB88-vdW": 373.0}]}, {"quantity": "the lowest temperature at which the precursor by itself goes on depositing its metal, or a carbide, nitride, oxide or phosphide of it, in K", "methods_and_checks": ["Our own mean-field simulations of thermal ALD on one face of the film, every 25 °C from 50 to 650 °C, with rate constants from plane-wave DFT: rev-vdW-DF2's structures and vibrations, and each functional's single points. Doses are 10 Pa of the precursor for 2 s and 100 Pa of each co-reactant for 10 s. optB88-vdW is close kin to rev-vdW-DF2, and RPBE has no dispersion, which can give a molecule a false barrier to landing. The model has only the film's own surface and buries free carbon only where a quantity says so, so it can miss the decomposition that ends a real window. It assumes that by-products never return, so that an uphill cycle can run, that a dose of Si or B limits itself, and that just one layer of a compound film can react in a cycle, and mixes freely. It also assumes that H and a co-reactant's own species don't crowd the precursor's, though in DFT's layers they do. Many windows rest on that, so a note gives rev-vdW-DF2's value with shared crowding where it differs. Each cycle has its own list of steps, whose choice can change a carbon-bearing precursor's growth hundreds of times, and decide whether there is any. A full layer can jam, since a step's products need their whole size in it, which can give a false lack of growth. Growth can be very sensitive to those sizes: making one residue 7% smaller cut one cycle's a hundredfold, and giving fragments that differ only in H their own sizes, in place of one, moved some onsets by over 200 K, in several functionals alike. Growth counts as the film's where it's near its composition, the precursor doesn't go on depositing with its residues, and no one foreign solid stays favoured, with over one atom a nm² of its foreign elements on the face, through all the doses (in unlimited growth, the precursor's) of the last cycle, or of most of the last ones where they swing. One usually is after some dose, so a real film may be impure. Growth doesn't count as self-limited where a longer dose of the precursor, or of a co-reactant with Al or Zn, was found to raise the deposit steeply, to several layers. All four functionals put every checked deposition from a halide, a carbonyl or RuO4 too far uphill, by about half of its enthalpy's mean size, so a lack of growth, or etching, may be false even where they agree. This model missed our pass mark against published processes (70% of each outcome right, and temperatures within 50 K, better than guessing their median and 75% in order). So did an earlier version, whose cases guided its changes. It ran at its own doses, on flat faces, and is fitted to no case, but wasn't built blind to any. Growth counted, self-limited or not, at any temperature that the paper tried, unless one foreign solid stayed favoured. The figures are rev-vdW-DF2's. Its new cases are too few for a pass. Of 6 processes that grew the metal, it grew it in 3, but all of those are just old cases with one more dose. In 6 that grew an oxide or a nitride, it grew no metal, but nothing else either. For 7 precursors, its temperatures of decomposition were a mean 219 K from the published ones (42% of the absolute temperature; +162 K with its sign), or 120 K (23%; +40 K) if their carbon can become graphite, against 85 K for guessing their median. Many of the published ones are only upper bounds, and one is disputed. On the old cases, which are no test of the changes, it grew the metal in 19 of the 24 that did (RPBE in 4, and rev-vdW-DF2 in 2 if every adsorbate crowds every other), and wrongly in 3 of the 11 that didn't. It was off by 78 K (16%; +58 K) in 18 lowest reported temperatures of growth, against 47 K for guessing, and by 267 K (50%; +255 K) in 8 of decomposition, or 126 K (24%; +37 K) with graphite, against 86 K. Temperatures outside 50 to 650 °C count as those ends, and without graphite 9 of the 15 precursors didn't decompose below 650 °C. Most of the processes that grew the metal burn the ligands of Ru, Rh or Ir, and none confirms the model's growth from a chloride, or of a silicide or an aluminide. The model also missed our pass mark on published processes for Co, Cu, Ni, Pt, W and four nitrides, with no silicide or aluminide among them. They were listed beforehand, but the model was then changed after runs on closely related cycles, and a few weren't calculated. In rev-vdW-DF2 it grew the metal in 13 of 15 that did (7 if every adsorbate crowds every other, and 4 in RPBE), though two of those were only a Cu precursor's own decomposition. The count stayed at 13 until more of nitrogen's steps were added, which made it 14, but that came after these results had been seen, so the gain is no test. It grew the metal in just 2 of 12 more that had been set aside as poorer tests. It grew a conducting nitride in 2 of 10 that did, and only from 450 °C. Of 28 that gave an oxide, another nitride or nothing, it wrongly grew the conductor in 11 (4 with that crowding), and nothing in 14. With O₂ or O₃ as the only co-reactant, all 12 processes of Co, Cu, Ni and W really gave oxides, but it gave the metal in 7. It was off by a mean 122 K (23% of the absolute temperature; +89 K with its sign) in 11 lowest reported temperatures of growth, most of all on the nitrides, against 79 K for guessing their median. In 11 temperatures of decomposition, many only bounds and none on Cu or Ni, it was off by 264 K (51%; +264 K), or 135 K (26%; +84 K) with graphite, against 66 K. Those figures count as 650 °C the 2 that didn't grow below that, and the 7 that didn't decompose (1 with graphite)."], "members": [{"member": "Rh(C2H4)2Cp", "note": "No temperature can be given in rev-vdW-DF2, r²SCAN+rVV10, optB88-vdW and RPBE. The precursor's carbon has no sink in the model's main runs, so any that stays shuts the face, and limits the growth by assumption. A lack of deposition by the precursor alone, or a window's upper end, is therefore no sign that it's stable. In the other limit, if its carbon can also become graphite with no barrier, which may be too easy, the precursor alone first goes on depositing at 425 °C in rev-vdW-DF2. Only bare C atoms and chains become graphite, so any other fragments can jam the face, and delay that by over 100 K."}, {"member": "Rh(CH2CHCH2)(CO)2", "note": "No temperature can be given in rev-vdW-DF2, r²SCAN+rVV10, optB88-vdW and RPBE. With shared crowding, 623 K. At 225 °C in rev-vdW-DF2; 250 to 275 °C in r²SCAN+rVV10; 225 °C in optB88-vdW; 175 to 225 and 325 to 350 °C in RPBE the deposit rises in step with the precursor's dose, though the precursor alone deposits almost nothing. That run has only the shared steps, and may crowd the precursor's own O, N or Si differently, so either result may be false. The precursor's carbon has no sink in the model's main runs, so any that stays shuts the face, and limits the growth by assumption. A lack of deposition by the precursor alone, or a window's upper end, is therefore no sign that it's stable. In the other limit, if its carbon can also become graphite with no barrier, which may be too easy, the precursor alone first goes on depositing at 375 °C in rev-vdW-DF2. Only bare C atoms and chains become graphite, so any other fragments can jam the face, and delay that by over 100 K."}, {"member": "Rh(CH2CHCH2)3", "note": "No temperature can be given in rev-vdW-DF2, r²SCAN+rVV10, optB88-vdW and RPBE. The precursor's carbon has no sink in the model's main runs, so any that stays shuts the face, and limits the growth by assumption. A lack of deposition by the precursor alone, or a window's upper end, is therefore no sign that it's stable. In the other limit, if its carbon can also become graphite with no barrier, which may be too easy, the precursor alone first goes on depositing at 325 °C in rev-vdW-DF2. Only bare C atoms and chains become graphite, so any other fragments can jam the face, and delay that by over 100 K."}, {"member": "Rh(Me-amd)(CO)2", "note": "Any metal from the precursor by itself grows at this compound face's rates, though it would soon cover the face, so such growth may be false. As the precursor lands, a ligand already lets go of much of its hold on the metal, so its binding includes that, and its first barriers aren't those of the whole molecule. Whether a search finds such a form is partly chance, and can make similar precursors' binding differ by over 2 eV. The precursor's carbon has no sink in the model's main runs, so any that stays shuts the face, and limits the growth by assumption. A lack of deposition by the precursor alone, or a window's upper end, is therefore no sign that it's stable. In the other limit, if its carbon can also become graphite with no barrier, which may be too easy, the precursor alone first goes on depositing at 100 °C in rev-vdW-DF2. Only bare C atoms and chains become graphite, so any other fragments can jam the face, and delay that by over 100 K.", "rev-vdW-DF2": 373.0, "r²SCAN+rVV10": 373.0, "optB88-vdW": 348.0, "RPBE": 348.0}, {"member": "Rh(acac)(CO)2", "note": "No temperature can be given in rev-vdW-DF2, r²SCAN+rVV10, optB88-vdW and RPBE. The precursor's carbon has no sink in the model's main runs, so any that stays shuts the face, and limits the growth by assumption. A lack of deposition by the precursor alone, or a window's upper end, is therefore no sign that it's stable. In the other limit, if its carbon can also become graphite with no barrier, which may be too easy, the precursor alone still stops up to 650 °C in rev-vdW-DF2. Other residues, or fragments that don't reach bare C, can still shut the face, so that is no sign of stability either. Near or below the simulated amounts of O*, DFT's layers rebuild the face or react, so their saturation is unsure, and a real face may go on reacting."}, {"member": "Rh(acac)3", "note": "No temperature can be given in rev-vdW-DF2, r²SCAN+rVV10, optB88-vdW and RPBE. The precursor's carbon has no sink in the model's main runs, so any that stays shuts the face, and limits the growth by assumption. A lack of deposition by the precursor alone, or a window's upper end, is therefore no sign that it's stable. In the other limit, if its carbon can also become graphite with no barrier, which may be too easy, the precursor alone still stops up to 650 °C in rev-vdW-DF2. Other residues, or fragments that don't reach bare C, can still shut the face, so that is no sign of stability either."}, {"member": "RhCl3", "note": "Any metal from the precursor by itself grows at this compound face's rates, though it would soon cover the face, so such growth may be false. In rev-vdW-DF2, if it is as volatile as RhI3, RhCl3's dose is over 10,000 times its vapour pressure at 50 to 575 °C, so it would probably just condense there. The model doesn't let it, so any growth there may be false. Near or below the simulated amounts of Cl*, DFT's layers rebuild the face or react, so their saturation is unsure, and a real face may go on reacting.", "rev-vdW-DF2": 448.0, "r²SCAN+rVV10": 523.0, "optB88-vdW": 473.0, "RPBE": 398.0}, {"member": "RhCp(CO)2", "note": "No temperature can be given in rev-vdW-DF2, r²SCAN+rVV10, optB88-vdW and RPBE. The precursor's carbon has no sink in the model's main runs, so any that stays shuts the face, and limits the growth by assumption. A lack of deposition by the precursor alone, or a window's upper end, is therefore no sign that it's stable. In the other limit, if its carbon can also become graphite with no barrier, which may be too easy, the precursor alone first goes on depositing at 475 °C in rev-vdW-DF2. Only bare C atoms and chains become graphite, so any other fragments can jam the face, and delay that by over 100 K."}, {"member": "RhF6", "note": "None up to 923 K in rev-vdW-DF2, r²SCAN+rVV10, optB88-vdW and RPBE. AlF3 or RhF5 leaves as fast as its vapour pressure in the model allows at 375 °C in rev-vdW-DF2; 500 to 525 °C in r²SCAN+rVV10; 125 and 425 °C in optB88-vdW. That rate is an upper bound, and the pressure can be several powers of ten off, so any etching, onset or end of growth there is unsure. Near or below the simulated amounts of F*, DFT's layers rebuild the face or react, so their saturation is unsure, and a real face may go on reacting."}, {"member": "RhH(PF3)4", "note": "None up to 923 K in rev-vdW-DF2, optB88-vdW and RPBE. Any metal from the precursor by itself grows at this compound face's rates, though it would soon cover the face, so such growth may be false. AlF3 leaves as fast as its vapour pressure in the model allows at 375 °C in rev-vdW-DF2; 425 °C in optB88-vdW. That rate is an upper bound, and the pressure can be several powers of ten off, so any etching, onset or end of growth there is unsure.", "r²SCAN+rVV10": 473.0}, {"member": "[RhCl(CO)2]2", "note": "Any metal from the precursor by itself grows at this compound face's rates, though it would soon cover the face, so such growth may be false. The precursor's carbon has no sink in the model's main runs, so any that stays shuts the face, and limits the growth by assumption. A lack of deposition by the precursor alone, or a window's upper end, is therefore no sign that it's stable. In the other limit, if its carbon can also become graphite with no barrier, which may be too easy, the precursor alone first goes on depositing at 250 °C in rev-vdW-DF2. Only bare C atoms and chains become graphite, so any other fragments can jam the face, and delay that by over 100 K. RhCl3 (which is assumed to be as volatile as RhI3) leaves as fast as its vapour pressure in the model allows at 475 to 575 °C in rev-vdW-DF2; 550 to 650 °C in r²SCAN+rVV10; 525 to 600 °C in optB88-vdW. That rate is an upper bound, and the pressure can be several powers of ten off, so any etching, onset or end of growth there is unsure.", "rev-vdW-DF2": 523.0, "r²SCAN+rVV10": 573.0, "optB88-vdW": 548.0, "RPBE": 498.0}, {"member": "[RhCl(PF3)2]2", "note": "Any metal from the precursor by itself grows at this compound face's rates, though it would soon cover the face, so such growth may be false.", "rev-vdW-DF2": 673.0, "r²SCAN+rVV10": 748.0, "optB88-vdW": 673.0, "RPBE": 673.0}], "agreement": {"all methods but RPBE": {"on_each_member's_sign": {"agree": 4, "disagree": 0}, "on_each_pair's_order": {"agree": 6, "disagree": 0}}, "all methods": {"on_each_member's_sign": {"agree": 4, "disagree": 0}, "on_each_pair's_order": {"agree": 6, "disagree": 0}}, "rev-vdW-DF2 against r²SCAN+rVV10": {"on_each_member's_sign": {"agree": 4, "disagree": 0}, "on_each_pair's_order": {"agree": 6, "disagree": 0}, "mean_absolute_difference_as_percent_of_the_mean_size": 9.0, "mean_absolute_difference_in_changes_between_members_as_percent_of_their_mean_size": 21.3}, "optB88-vdW against r²SCAN+rVV10": {"on_each_member's_sign": {"agree": 4, "disagree": 0}, "on_each_pair's_order": {"agree": 6, "disagree": 0}, "mean_difference": -43.8, "mean_absolute_difference_as_percent_of_the_mean_size": 7.9, "mean_absolute_difference_in_changes_between_members_as_percent_of_their_mean_size": 14.9}, "RPBE against r²SCAN+rVV10": {"on_each_member's_sign": {"agree": 4, "disagree": 0}, "on_each_pair's_order": {"agree": 6, "disagree": 0}, "mean_difference": -75.0, "mean_absolute_difference_as_percent_of_the_mean_size": 13.5, "mean_absolute_difference_in_changes_between_members_as_percent_of_their_mean_size": 25.5}}}, {"quantity": "the lowest temperature at which one dose of the precursor by itself leaves a C atom a nm² in broken ligands, in K", "methods_and_checks": ["Our own mean-field simulations of thermal ALD on one face of the film, every 25 °C from 50 to 650 °C, with rate constants from plane-wave DFT: rev-vdW-DF2's structures and vibrations, and each functional's single points. Doses are 10 Pa of the precursor for 2 s and 100 Pa of each co-reactant for 10 s. optB88-vdW is close kin to rev-vdW-DF2, and RPBE has no dispersion, which can give a molecule a false barrier to landing. The model has only the film's own surface and buries free carbon only where a quantity says so, so it can miss the decomposition that ends a real window. It assumes that by-products never return, so that an uphill cycle can run, that a dose of Si or B limits itself, and that just one layer of a compound film can react in a cycle, and mixes freely. It also assumes that H and a co-reactant's own species don't crowd the precursor's, though in DFT's layers they do. Many windows rest on that, so a note gives rev-vdW-DF2's value with shared crowding where it differs. Each cycle has its own list of steps, whose choice can change a carbon-bearing precursor's growth hundreds of times, and decide whether there is any. A full layer can jam, since a step's products need their whole size in it, which can give a false lack of growth. Growth can be very sensitive to those sizes: making one residue 7% smaller cut one cycle's a hundredfold, and giving fragments that differ only in H their own sizes, in place of one, moved some onsets by over 200 K, in several functionals alike. Growth counts as the film's where it's near its composition, the precursor doesn't go on depositing with its residues, and no one foreign solid stays favoured, with over one atom a nm² of its foreign elements on the face, through all the doses (in unlimited growth, the precursor's) of the last cycle, or of most of the last ones where they swing. One usually is after some dose, so a real film may be impure. Growth doesn't count as self-limited where a longer dose of the precursor, or of a co-reactant with Al or Zn, was found to raise the deposit steeply, to several layers. All four functionals put every checked deposition from a halide, a carbonyl or RuO4 too far uphill, by about half of its enthalpy's mean size, so a lack of growth, or etching, may be false even where they agree. This model missed our pass mark against published processes (70% of each outcome right, and temperatures within 50 K, better than guessing their median and 75% in order). So did an earlier version, whose cases guided its changes. It ran at its own doses, on flat faces, and is fitted to no case, but wasn't built blind to any. Growth counted, self-limited or not, at any temperature that the paper tried, unless one foreign solid stayed favoured. The figures are rev-vdW-DF2's. Its new cases are too few for a pass. Of 6 processes that grew the metal, it grew it in 3, but all of those are just old cases with one more dose. In 6 that grew an oxide or a nitride, it grew no metal, but nothing else either. For 7 precursors, its temperatures of decomposition were a mean 219 K from the published ones (42% of the absolute temperature; +162 K with its sign), or 120 K (23%; +40 K) if their carbon can become graphite, against 85 K for guessing their median. Many of the published ones are only upper bounds, and one is disputed. On the old cases, which are no test of the changes, it grew the metal in 19 of the 24 that did (RPBE in 4, and rev-vdW-DF2 in 2 if every adsorbate crowds every other), and wrongly in 3 of the 11 that didn't. It was off by 78 K (16%; +58 K) in 18 lowest reported temperatures of growth, against 47 K for guessing, and by 267 K (50%; +255 K) in 8 of decomposition, or 126 K (24%; +37 K) with graphite, against 86 K. Temperatures outside 50 to 650 °C count as those ends, and without graphite 9 of the 15 precursors didn't decompose below 650 °C. Most of the processes that grew the metal burn the ligands of Ru, Rh or Ir, and none confirms the model's growth from a chloride, or of a silicide or an aluminide. The model also missed our pass mark on published processes for Co, Cu, Ni, Pt, W and four nitrides, with no silicide or aluminide among them. They were listed beforehand, but the model was then changed after runs on closely related cycles, and a few weren't calculated. In rev-vdW-DF2 it grew the metal in 13 of 15 that did (7 if every adsorbate crowds every other, and 4 in RPBE), though two of those were only a Cu precursor's own decomposition. The count stayed at 13 until more of nitrogen's steps were added, which made it 14, but that came after these results had been seen, so the gain is no test. It grew the metal in just 2 of 12 more that had been set aside as poorer tests. It grew a conducting nitride in 2 of 10 that did, and only from 450 °C. Of 28 that gave an oxide, another nitride or nothing, it wrongly grew the conductor in 11 (4 with that crowding), and nothing in 14. With O₂ or O₃ as the only co-reactant, all 12 processes of Co, Cu, Ni and W really gave oxides, but it gave the metal in 7. It was off by a mean 122 K (23% of the absolute temperature; +89 K with its sign) in 11 lowest reported temperatures of growth, most of all on the nitrides, against 79 K for guessing their median. In 11 temperatures of decomposition, many only bounds and none on Cu or Ni, it was off by 264 K (51%; +264 K), or 135 K (26%; +84 K) with graphite, against 66 K. Those figures count as 650 °C the 2 that didn't grow below that, and the 7 that didn't decompose (1 with graphite)."], "members": [{"member": "Rh(C2H4)2Cp", "note": "None up to 923 K in RPBE. Perhaps lower in rev-vdW-DF2, r²SCAN+rVV10 and optB88-vdW. The precursor's carbon has no sink in the model's main runs, so any that stays shuts the face, and limits the growth by assumption. A lack of deposition by the precursor alone, or a window's upper end, is therefore no sign that it's stable. In the other limit, if its carbon can also become graphite with no barrier, which may be too easy, the precursor alone first goes on depositing at 425 °C in rev-vdW-DF2. Only bare C atoms and chains become graphite, so any other fragments can jam the face, and delay that by over 100 K.", "rev-vdW-DF2": 323.0, "r²SCAN+rVV10": 323.0, "optB88-vdW": 323.0}, {"member": "Rh(CH2CHCH2)(CO)2", "note": "With shared crowding, 423 K. At 225 °C in rev-vdW-DF2; 250 to 275 °C in r²SCAN+rVV10; 225 °C in optB88-vdW; 175 to 225 and 325 to 350 °C in RPBE the deposit rises in step with the precursor's dose, though the precursor alone deposits almost nothing. That run has only the shared steps, and may crowd the precursor's own O, N or Si differently, so either result may be false. The precursor's carbon has no sink in the model's main runs, so any that stays shuts the face, and limits the growth by assumption. A lack of deposition by the precursor alone, or a window's upper end, is therefore no sign that it's stable. In the other limit, if its carbon can also become graphite with no barrier, which may be too easy, the precursor alone first goes on depositing at 375 °C in rev-vdW-DF2. Only bare C atoms and chains become graphite, so any other fragments can jam the face, and delay that by over 100 K.", "rev-vdW-DF2": 398.0, "r²SCAN+rVV10": 348.0, "optB88-vdW": 423.0, "RPBE": 398.0}, {"member": "Rh(CH2CHCH2)3", "note": "None up to 923 K in RPBE. Perhaps lower in rev-vdW-DF2, r²SCAN+rVV10 and optB88-vdW. The precursor's carbon has no sink in the model's main runs, so any that stays shuts the face, and limits the growth by assumption. A lack of deposition by the precursor alone, or a window's upper end, is therefore no sign that it's stable. In the other limit, if its carbon can also become graphite with no barrier, which may be too easy, the precursor alone first goes on depositing at 325 °C in rev-vdW-DF2. Only bare C atoms and chains become graphite, so any other fragments can jam the face, and delay that by over 100 K.", "rev-vdW-DF2": 323.0, "r²SCAN+rVV10": 323.0, "optB88-vdW": 323.0}, {"member": "Rh(Me-amd)(CO)2", "note": "With shared crowding, 323 K. Any metal from the precursor by itself grows at this compound face's rates, though it would soon cover the face, so such growth may be false. As the precursor lands, a ligand already lets go of much of its hold on the metal, so its binding includes that, and its first barriers aren't those of the whole molecule. Whether a search finds such a form is partly chance, and can make similar precursors' binding differ by over 2 eV. The precursor's carbon has no sink in the model's main runs, so any that stays shuts the face, and limits the growth by assumption. A lack of deposition by the precursor alone, or a window's upper end, is therefore no sign that it's stable. In the other limit, if its carbon can also become graphite with no barrier, which may be too easy, the precursor alone first goes on depositing at 100 °C in rev-vdW-DF2. Only bare C atoms and chains become graphite, so any other fragments can jam the face, and delay that by over 100 K.", "rev-vdW-DF2": 448.0, "r²SCAN+rVV10": 548.0, "optB88-vdW": 398.0, "RPBE": 773.0}, {"member": "Rh(acac)(CO)2", "note": "Perhaps lower in rev-vdW-DF2, r²SCAN+rVV10, optB88-vdW and RPBE. The precursor's carbon has no sink in the model's main runs, so any that stays shuts the face, and limits the growth by assumption. A lack of deposition by the precursor alone, or a window's upper end, is therefore no sign that it's stable. In the other limit, if its carbon can also become graphite with no barrier, which may be too easy, the precursor alone still stops up to 650 °C in rev-vdW-DF2. Other residues, or fragments that don't reach bare C, can still shut the face, so that is no sign of stability either. Near or below the simulated amounts of O*, DFT's layers rebuild the face or react, so their saturation is unsure, and a real face may go on reacting.", "rev-vdW-DF2": 323.0, "r²SCAN+rVV10": 323.0, "optB88-vdW": 323.0, "RPBE": 323.0}, {"member": "Rh(acac)3", "note": "None up to 923 K in RPBE. Perhaps lower in optB88-vdW. The precursor's carbon has no sink in the model's main runs, so any that stays shuts the face, and limits the growth by assumption. A lack of deposition by the precursor alone, or a window's upper end, is therefore no sign that it's stable. In the other limit, if its carbon can also become graphite with no barrier, which may be too easy, the precursor alone still stops up to 650 °C in rev-vdW-DF2. Other residues, or fragments that don't reach bare C, can still shut the face, so that is no sign of stability either.", "rev-vdW-DF2": 348.0, "r²SCAN+rVV10": 373.0, "optB88-vdW": 323.0}, {"member": "RhCp(CO)2", "note": "With shared crowding, 498 K. The precursor's carbon has no sink in the model's main runs, so any that stays shuts the face, and limits the growth by assumption. A lack of deposition by the precursor alone, or a window's upper end, is therefore no sign that it's stable. In the other limit, if its carbon can also become graphite with no barrier, which may be too easy, the precursor alone first goes on depositing at 475 °C in rev-vdW-DF2. Only bare C atoms and chains become graphite, so any other fragments can jam the face, and delay that by over 100 K.", "rev-vdW-DF2": 423.0, "r²SCAN+rVV10": 398.0, "optB88-vdW": 473.0, "RPBE": 523.0}, {"member": "[RhCl(CO)2]2", "note": "None up to 923 K in rev-vdW-DF2, r²SCAN+rVV10, optB88-vdW and RPBE. Any metal from the precursor by itself grows at this compound face's rates, though it would soon cover the face, so such growth may be false. The precursor's carbon has no sink in the model's main runs, so any that stays shuts the face, and limits the growth by assumption. A lack of deposition by the precursor alone, or a window's upper end, is therefore no sign that it's stable. In the other limit, if its carbon can also become graphite with no barrier, which may be too easy, the precursor alone first goes on depositing at 250 °C in rev-vdW-DF2. Only bare C atoms and chains become graphite, so any other fragments can jam the face, and delay that by over 100 K. RhCl3 (which is assumed to be as volatile as RhI3) leaves as fast as its vapour pressure in the model allows at 475 to 575 °C in rev-vdW-DF2; 550 to 650 °C in r²SCAN+rVV10; 525 to 600 °C in optB88-vdW. That rate is an upper bound, and the pressure can be several powers of ten off, so any etching, onset or end of growth there is unsure."}], "agreement": {"all methods but RPBE": {"on_each_member's_sign": {"agree": 7, "disagree": 0}, "on_each_pair's_order": {"agree": 7, "disagree": 1, "too_close_to_tell": 13}}, "all methods": {"on_each_member's_sign": {"agree": 7, "disagree": 0}, "on_each_pair's_order": {"agree": 7, "disagree": 1, "too_close_to_tell": 13}}, "r²SCAN+rVV10 against rev-vdW-DF2": {"on_each_member's_sign": {"agree": 7, "disagree": 0}, "on_each_pair's_order": {"agree": 8, "disagree": 0, "too_close_to_tell": 13}, "mean_difference": 7.14, "mean_absolute_difference_as_percent_of_the_mean_size": 7.7, "mean_absolute_difference_in_changes_between_members_as_percent_of_their_mean_size": 84.6}, "optB88-vdW against rev-vdW-DF2": {"on_each_member's_sign": {"agree": 7, "disagree": 0}, "on_each_pair's_order": {"agree": 12, "disagree": 0, "too_close_to_tell": 9}, "mean_difference": 0.0, "mean_absolute_difference_as_percent_of_the_mean_size": 5.8, "mean_absolute_difference_in_changes_between_members_as_percent_of_their_mean_size": 61.5}, "RPBE against rev-vdW-DF2": {"on_each_member's_sign": {"agree": 4, "disagree": 0}, "on_each_pair's_order": {"agree": 4, "disagree": 0, "too_close_to_tell": 2}, "mean_difference": 106.0, "mean_absolute_difference_as_percent_of_the_mean_size": 26.7, "mean_absolute_difference_in_changes_between_members_as_percent_of_their_mean_size": 268.7}}}, {"quantity": "the lowest temperature at which the precursor by itself goes on depositing if its carbon can also become graphite with no barrier, in K", "methods_and_checks": ["Our own mean-field simulations of thermal ALD on one face of the film, every 25 °C from 50 to 650 °C, with rate constants from plane-wave DFT: rev-vdW-DF2's structures and vibrations, and each functional's single points. Doses are 10 Pa of the precursor for 2 s and 100 Pa of each co-reactant for 10 s. optB88-vdW is close kin to rev-vdW-DF2, and RPBE has no dispersion, which can give a molecule a false barrier to landing. The model has only the film's own surface and buries free carbon only where a quantity says so, so it can miss the decomposition that ends a real window. It assumes that by-products never return, so that an uphill cycle can run, that a dose of Si or B limits itself, and that just one layer of a compound film can react in a cycle, and mixes freely. It also assumes that H and a co-reactant's own species don't crowd the precursor's, though in DFT's layers they do. Many windows rest on that, so a note gives rev-vdW-DF2's value with shared crowding where it differs. Each cycle has its own list of steps, whose choice can change a carbon-bearing precursor's growth hundreds of times, and decide whether there is any. A full layer can jam, since a step's products need their whole size in it, which can give a false lack of growth. Growth can be very sensitive to those sizes: making one residue 7% smaller cut one cycle's a hundredfold, and giving fragments that differ only in H their own sizes, in place of one, moved some onsets by over 200 K, in several functionals alike. Growth counts as the film's where it's near its composition, the precursor doesn't go on depositing with its residues, and no one foreign solid stays favoured, with over one atom a nm² of its foreign elements on the face, through all the doses (in unlimited growth, the precursor's) of the last cycle, or of most of the last ones where they swing. One usually is after some dose, so a real film may be impure. Growth doesn't count as self-limited where a longer dose of the precursor, or of a co-reactant with Al or Zn, was found to raise the deposit steeply, to several layers. All four functionals put every checked deposition from a halide, a carbonyl or RuO4 too far uphill, by about half of its enthalpy's mean size, so a lack of growth, or etching, may be false even where they agree. This model missed our pass mark against published processes (70% of each outcome right, and temperatures within 50 K, better than guessing their median and 75% in order). So did an earlier version, whose cases guided its changes. It ran at its own doses, on flat faces, and is fitted to no case, but wasn't built blind to any. Growth counted, self-limited or not, at any temperature that the paper tried, unless one foreign solid stayed favoured. The figures are rev-vdW-DF2's. Its new cases are too few for a pass. Of 6 processes that grew the metal, it grew it in 3, but all of those are just old cases with one more dose. In 6 that grew an oxide or a nitride, it grew no metal, but nothing else either. For 7 precursors, its temperatures of decomposition were a mean 219 K from the published ones (42% of the absolute temperature; +162 K with its sign), or 120 K (23%; +40 K) if their carbon can become graphite, against 85 K for guessing their median. Many of the published ones are only upper bounds, and one is disputed. On the old cases, which are no test of the changes, it grew the metal in 19 of the 24 that did (RPBE in 4, and rev-vdW-DF2 in 2 if every adsorbate crowds every other), and wrongly in 3 of the 11 that didn't. It was off by 78 K (16%; +58 K) in 18 lowest reported temperatures of growth, against 47 K for guessing, and by 267 K (50%; +255 K) in 8 of decomposition, or 126 K (24%; +37 K) with graphite, against 86 K. Temperatures outside 50 to 650 °C count as those ends, and without graphite 9 of the 15 precursors didn't decompose below 650 °C. Most of the processes that grew the metal burn the ligands of Ru, Rh or Ir, and none confirms the model's growth from a chloride, or of a silicide or an aluminide. The model also missed our pass mark on published processes for Co, Cu, Ni, Pt, W and four nitrides, with no silicide or aluminide among them. They were listed beforehand, but the model was then changed after runs on closely related cycles, and a few weren't calculated. In rev-vdW-DF2 it grew the metal in 13 of 15 that did (7 if every adsorbate crowds every other, and 4 in RPBE), though two of those were only a Cu precursor's own decomposition. The count stayed at 13 until more of nitrogen's steps were added, which made it 14, but that came after these results had been seen, so the gain is no test. It grew the metal in just 2 of 12 more that had been set aside as poorer tests. It grew a conducting nitride in 2 of 10 that did, and only from 450 °C. Of 28 that gave an oxide, another nitride or nothing, it wrongly grew the conductor in 11 (4 with that crowding), and nothing in 14. With O₂ or O₃ as the only co-reactant, all 12 processes of Co, Cu, Ni and W really gave oxides, but it gave the metal in 7. It was off by a mean 122 K (23% of the absolute temperature; +89 K with its sign) in 11 lowest reported temperatures of growth, most of all on the nitrides, against 79 K for guessing their median. In 11 temperatures of decomposition, many only bounds and none on Cu or Ni, it was off by 264 K (51%; +264 K), or 135 K (26%; +84 K) with graphite, against 66 K. Those figures count as 650 °C the 2 that didn't grow below that, and the 7 that didn't decompose (1 with graphite)."], "members": [{"member": "Rh(C2H4)2Cp", "note": "No temperature can be given in RPBE. The precursor's carbon has no sink in the model's main runs, so any that stays shuts the face, and limits the growth by assumption. A lack of deposition by the precursor alone, or a window's upper end, is therefore no sign that it's stable. In the other limit, if its carbon can also become graphite with no barrier, which may be too easy, the precursor alone first goes on depositing at 425 °C in rev-vdW-DF2. Only bare C atoms and chains become graphite, so any other fragments can jam the face, and delay that by over 100 K.", "rev-vdW-DF2": 698.0, "r²SCAN+rVV10": 723.0, "optB88-vdW": 723.0}, {"member": "Rh(CH2CHCH2)(CO)2", "note": "With shared crowding, 623 K. At 225 °C in rev-vdW-DF2; 250 to 275 °C in r²SCAN+rVV10; 225 °C in optB88-vdW; 175 to 225 and 325 to 350 °C in RPBE the deposit rises in step with the precursor's dose, though the precursor alone deposits almost nothing. That run has only the shared steps, and may crowd the precursor's own O, N or Si differently, so either result may be false. The precursor's carbon has no sink in the model's main runs, so any that stays shuts the face, and limits the growth by assumption. A lack of deposition by the precursor alone, or a window's upper end, is therefore no sign that it's stable. In the other limit, if its carbon can also become graphite with no barrier, which may be too easy, the precursor alone first goes on depositing at 375 °C in rev-vdW-DF2. Only bare C atoms and chains become graphite, so any other fragments can jam the face, and delay that by over 100 K.", "rev-vdW-DF2": 648.0, "r²SCAN+rVV10": 723.0, "optB88-vdW": 648.0, "RPBE": 623.0}, {"member": "Rh(CH2CHCH2)3", "note": "No temperature can be given in RPBE. With shared crowding, 573 K. The precursor's carbon has no sink in the model's main runs, so any that stays shuts the face, and limits the growth by assumption. A lack of deposition by the precursor alone, or a window's upper end, is therefore no sign that it's stable. In the other limit, if its carbon can also become graphite with no barrier, which may be too easy, the precursor alone first goes on depositing at 325 °C in rev-vdW-DF2. Only bare C atoms and chains become graphite, so any other fragments can jam the face, and delay that by over 100 K.", "rev-vdW-DF2": 598.0, "r²SCAN+rVV10": 648.0, "optB88-vdW": 573.0}, {"member": "Rh(Me-amd)(CO)2", "note": "Any metal from the precursor by itself grows at this compound face's rates, though it would soon cover the face, so such growth may be false. As the precursor lands, a ligand already lets go of much of its hold on the metal, so its binding includes that, and its first barriers aren't those of the whole molecule. Whether a search finds such a form is partly chance, and can make similar precursors' binding differ by over 2 eV. The precursor's carbon has no sink in the model's main runs, so any that stays shuts the face, and limits the growth by assumption. A lack of deposition by the precursor alone, or a window's upper end, is therefore no sign that it's stable. In the other limit, if its carbon can also become graphite with no barrier, which may be too easy, the precursor alone first goes on depositing at 100 °C in rev-vdW-DF2. Only bare C atoms and chains become graphite, so any other fragments can jam the face, and delay that by over 100 K.", "rev-vdW-DF2": 373.0, "r²SCAN+rVV10": 373.0, "optB88-vdW": 348.0, "RPBE": 348.0}, {"member": "Rh(acac)(CO)2", "note": "No temperature can be given in rev-vdW-DF2, r²SCAN+rVV10, optB88-vdW and RPBE. The precursor's carbon has no sink in the model's main runs, so any that stays shuts the face, and limits the growth by assumption. A lack of deposition by the precursor alone, or a window's upper end, is therefore no sign that it's stable. In the other limit, if its carbon can also become graphite with no barrier, which may be too easy, the precursor alone still stops up to 650 °C in rev-vdW-DF2. Other residues, or fragments that don't reach bare C, can still shut the face, so that is no sign of stability either. Near or below the simulated amounts of O*, DFT's layers rebuild the face or react, so their saturation is unsure, and a real face may go on reacting."}, {"member": "Rh(acac)3", "note": "No temperature can be given in rev-vdW-DF2, r²SCAN+rVV10, optB88-vdW and RPBE. The precursor's carbon has no sink in the model's main runs, so any that stays shuts the face, and limits the growth by assumption. A lack of deposition by the precursor alone, or a window's upper end, is therefore no sign that it's stable. In the other limit, if its carbon can also become graphite with no barrier, which may be too easy, the precursor alone still stops up to 650 °C in rev-vdW-DF2. Other residues, or fragments that don't reach bare C, can still shut the face, so that is no sign of stability either."}, {"member": "RhCp(CO)2", "note": "With shared crowding, 773 K. The precursor's carbon has no sink in the model's main runs, so any that stays shuts the face, and limits the growth by assumption. A lack of deposition by the precursor alone, or a window's upper end, is therefore no sign that it's stable. In the other limit, if its carbon can also become graphite with no barrier, which may be too easy, the precursor alone first goes on depositing at 475 °C in rev-vdW-DF2. Only bare C atoms and chains become graphite, so any other fragments can jam the face, and delay that by over 100 K.", "rev-vdW-DF2": 748.0, "r²SCAN+rVV10": 748.0, "optB88-vdW": 773.0, "RPBE": 723.0}, {"member": "[RhCl(CO)2]2", "note": "Any metal from the precursor by itself grows at this compound face's rates, though it would soon cover the face, so such growth may be false. The precursor's carbon has no sink in the model's main runs, so any that stays shuts the face, and limits the growth by assumption. A lack of deposition by the precursor alone, or a window's upper end, is therefore no sign that it's stable. In the other limit, if its carbon can also become graphite with no barrier, which may be too easy, the precursor alone first goes on depositing at 250 °C in rev-vdW-DF2. Only bare C atoms and chains become graphite, so any other fragments can jam the face, and delay that by over 100 K. RhCl3 (which is assumed to be as volatile as RhI3) leaves as fast as its vapour pressure in the model allows at 475 to 575 °C in rev-vdW-DF2; 550 to 650 °C in r²SCAN+rVV10; 525 to 600 °C in optB88-vdW. That rate is an upper bound, and the pressure can be several powers of ten off, so any etching, onset or end of growth there is unsure.", "rev-vdW-DF2": 523.0, "r²SCAN+rVV10": 573.0, "optB88-vdW": 548.0, "RPBE": 498.0}], "agreement": {"all methods but RPBE": {"on_each_member's_sign": {"agree": 6, "disagree": 0}, "on_each_pair's_order": {"agree": 11, "disagree": 0, "too_close_to_tell": 4}}, "all methods": {"on_each_member's_sign": {"agree": 6, "disagree": 0}, "on_each_pair's_order": {"agree": 11, "disagree": 0, "too_close_to_tell": 4}}, "r²SCAN+rVV10 against rev-vdW-DF2": {"on_each_member's_sign": {"agree": 6, "disagree": 0}, "on_each_pair's_order": {"agree": 12, "disagree": 0, "too_close_to_tell": 3}, "mean_difference": 33.3, "mean_absolute_difference_as_percent_of_the_mean_size": 5.6, "mean_absolute_difference_in_changes_between_members_as_percent_of_their_mean_size": 22.4}, "optB88-vdW against rev-vdW-DF2": {"on_each_member's_sign": {"agree": 6, "disagree": 0}, "on_each_pair's_order": {"agree": 14, "disagree": 0, "too_close_to_tell": 1}, "mean_difference": 4.17, "mean_absolute_difference_as_percent_of_the_mean_size": 3.5, "mean_absolute_difference_in_changes_between_members_as_percent_of_their_mean_size": 17.3}, "RPBE against rev-vdW-DF2": {"on_each_member's_sign": {"agree": 4, "disagree": 0}, "on_each_pair's_order": {"agree": 6, "disagree": 0}, "mean_absolute_difference_as_percent_of_the_mean_size": 4.4, "mean_absolute_difference_in_changes_between_members_as_percent_of_their_mean_size": 0.0}}}, {"quantity": "the width of the film's window of self-limited growth up to 400 °C, in K (25 for each temperature in it)", "methods_and_checks": ["Our own mean-field simulations of thermal ALD on one face of the film, every 25 °C from 50 to 650 °C, with rate constants from plane-wave DFT: rev-vdW-DF2's structures and vibrations, and each functional's single points. Doses are 10 Pa of the precursor for 2 s and 100 Pa of each co-reactant for 10 s. optB88-vdW is close kin to rev-vdW-DF2, and RPBE has no dispersion, which can give a molecule a false barrier to landing. The model has only the film's own surface and buries free carbon only where a quantity says so, so it can miss the decomposition that ends a real window. It assumes that by-products never return, so that an uphill cycle can run, that a dose of Si or B limits itself, and that just one layer of a compound film can react in a cycle, and mixes freely. It also assumes that H and a co-reactant's own species don't crowd the precursor's, though in DFT's layers they do. Many windows rest on that, so a note gives rev-vdW-DF2's value with shared crowding where it differs. Each cycle has its own list of steps, whose choice can change a carbon-bearing precursor's growth hundreds of times, and decide whether there is any. A full layer can jam, since a step's products need their whole size in it, which can give a false lack of growth. Growth can be very sensitive to those sizes: making one residue 7% smaller cut one cycle's a hundredfold, and giving fragments that differ only in H their own sizes, in place of one, moved some onsets by over 200 K, in several functionals alike. Growth counts as the film's where it's near its composition, the precursor doesn't go on depositing with its residues, and no one foreign solid stays favoured, with over one atom a nm² of its foreign elements on the face, through all the doses (in unlimited growth, the precursor's) of the last cycle, or of most of the last ones where they swing. One usually is after some dose, so a real film may be impure. Growth doesn't count as self-limited where a longer dose of the precursor, or of a co-reactant with Al or Zn, was found to raise the deposit steeply, to several layers. All four functionals put every checked deposition from a halide, a carbonyl or RuO4 too far uphill, by about half of its enthalpy's mean size, so a lack of growth, or etching, may be false even where they agree. This model missed our pass mark against published processes (70% of each outcome right, and temperatures within 50 K, better than guessing their median and 75% in order). So did an earlier version, whose cases guided its changes. It ran at its own doses, on flat faces, and is fitted to no case, but wasn't built blind to any. Growth counted, self-limited or not, at any temperature that the paper tried, unless one foreign solid stayed favoured. The figures are rev-vdW-DF2's. Its new cases are too few for a pass. Of 6 processes that grew the metal, it grew it in 3, but all of those are just old cases with one more dose. In 6 that grew an oxide or a nitride, it grew no metal, but nothing else either. For 7 precursors, its temperatures of decomposition were a mean 219 K from the published ones (42% of the absolute temperature; +162 K with its sign), or 120 K (23%; +40 K) if their carbon can become graphite, against 85 K for guessing their median. Many of the published ones are only upper bounds, and one is disputed. On the old cases, which are no test of the changes, it grew the metal in 19 of the 24 that did (RPBE in 4, and rev-vdW-DF2 in 2 if every adsorbate crowds every other), and wrongly in 3 of the 11 that didn't. It was off by 78 K (16%; +58 K) in 18 lowest reported temperatures of growth, against 47 K for guessing, and by 267 K (50%; +255 K) in 8 of decomposition, or 126 K (24%; +37 K) with graphite, against 86 K. Temperatures outside 50 to 650 °C count as those ends, and without graphite 9 of the 15 precursors didn't decompose below 650 °C. Most of the processes that grew the metal burn the ligands of Ru, Rh or Ir, and none confirms the model's growth from a chloride, or of a silicide or an aluminide. The model also missed our pass mark on published processes for Co, Cu, Ni, Pt, W and four nitrides, with no silicide or aluminide among them. They were listed beforehand, but the model was then changed after runs on closely related cycles, and a few weren't calculated. In rev-vdW-DF2 it grew the metal in 13 of 15 that did (7 if every adsorbate crowds every other, and 4 in RPBE), though two of those were only a Cu precursor's own decomposition. The count stayed at 13 until more of nitrogen's steps were added, which made it 14, but that came after these results had been seen, so the gain is no test. It grew the metal in just 2 of 12 more that had been set aside as poorer tests. It grew a conducting nitride in 2 of 10 that did, and only from 450 °C. Of 28 that gave an oxide, another nitride or nothing, it wrongly grew the conductor in 11 (4 with that crowding), and nothing in 14. With O₂ or O₃ as the only co-reactant, all 12 processes of Co, Cu, Ni and W really gave oxides, but it gave the metal in 7. It was off by a mean 122 K (23% of the absolute temperature; +89 K with its sign) in 11 lowest reported temperatures of growth, most of all on the nitrides, against 79 K for guessing their median. In 11 temperatures of decomposition, many only bounds and none on Cu or Ni, it was off by 264 K (51%; +264 K), or 135 K (26%; +84 K) with graphite, against 66 K. Those figures count as 650 °C the 2 that didn't grow below that, and the 7 that didn't decompose (1 with graphite)."], "members": [{"member": "Rh(C2H4)2Cp", "note": "The precursor's carbon has no sink in the model's main runs, so any that stays shuts the face, and limits the growth by assumption. A lack of deposition by the precursor alone, or a window's upper end, is therefore no sign that it's stable. In the other limit, if its carbon can also become graphite with no barrier, which may be too easy, the precursor alone first goes on depositing at 425 °C in rev-vdW-DF2. Only bare C atoms and chains become graphite, so any other fragments can jam the face, and delay that by over 100 K.", "rev-vdW-DF2": 0.0, "r²SCAN+rVV10": 0.0, "optB88-vdW": 0.0, "RPBE": 0.0}, {"member": "Rh(CH2CHCH2)(CO)2", "note": "At 225 °C in rev-vdW-DF2; 250 to 275 °C in r²SCAN+rVV10; 225 °C in optB88-vdW; 175 to 225 and 325 to 350 °C in RPBE the deposit rises in step with the precursor's dose, though the precursor alone deposits almost nothing. That run has only the shared steps, and may crowd the precursor's own O, N or Si differently, so either result may be false. The precursor's carbon has no sink in the model's main runs, so any that stays shuts the face, and limits the growth by assumption. A lack of deposition by the precursor alone, or a window's upper end, is therefore no sign that it's stable. In the other limit, if its carbon can also become graphite with no barrier, which may be too easy, the precursor alone first goes on depositing at 375 °C in rev-vdW-DF2. Only bare C atoms and chains become graphite, so any other fragments can jam the face, and delay that by over 100 K. At 100 °C in rev-vdW-DF2; 75 °C in optB88-vdW the cycles don't settle, but swing, and their mean is given. Such swings need the model's uniform layer, and may not be real.", "rev-vdW-DF2": 0.0, "optB88-vdW": 0.0, "RPBE": 0.0}, {"member": "Rh(CH2CHCH2)3", "note": "The precursor's carbon has no sink in the model's main runs, so any that stays shuts the face, and limits the growth by assumption. A lack of deposition by the precursor alone, or a window's upper end, is therefore no sign that it's stable. In the other limit, if its carbon can also become graphite with no barrier, which may be too easy, the precursor alone first goes on depositing at 325 °C in rev-vdW-DF2. Only bare C atoms and chains become graphite, so any other fragments can jam the face, and delay that by over 100 K.", "rev-vdW-DF2": 0.0, "r²SCAN+rVV10": 0.0, "optB88-vdW": 0.0, "RPBE": 0.0}, {"member": "Rh(Me-amd)(CO)2", "note": "Any metal from the precursor by itself grows at this compound face's rates, though it would soon cover the face, so such growth may be false. As the precursor lands, a ligand already lets go of much of its hold on the metal, so its binding includes that, and its first barriers aren't those of the whole molecule. Whether a search finds such a form is partly chance, and can make similar precursors' binding differ by over 2 eV. The precursor's carbon has no sink in the model's main runs, so any that stays shuts the face, and limits the growth by assumption. A lack of deposition by the precursor alone, or a window's upper end, is therefore no sign that it's stable. In the other limit, if its carbon can also become graphite with no barrier, which may be too easy, the precursor alone first goes on depositing at 100 °C in rev-vdW-DF2. Only bare C atoms and chains become graphite, so any other fragments can jam the face, and delay that by over 100 K.", "rev-vdW-DF2": 0.0, "r²SCAN+rVV10": 0.0, "optB88-vdW": 0.0, "RPBE": 0.0}, {"member": "Rh(acac)(CO)2", "note": "The precursor's carbon has no sink in the model's main runs, so any that stays shuts the face, and limits the growth by assumption. A lack of deposition by the precursor alone, or a window's upper end, is therefore no sign that it's stable. In the other limit, if its carbon can also become graphite with no barrier, which may be too easy, the precursor alone still stops up to 650 °C in rev-vdW-DF2. Other residues, or fragments that don't reach bare C, can still shut the face, so that is no sign of stability either. Near or below the simulated amounts of O*, DFT's layers rebuild the face or react, so their saturation is unsure, and a real face may go on reacting.", "rev-vdW-DF2": 0.0, "r²SCAN+rVV10": 0.0, "optB88-vdW": 0.0, "RPBE": 0.0}, {"member": "Rh(acac)3", "note": "The precursor's carbon has no sink in the model's main runs, so any that stays shuts the face, and limits the growth by assumption. A lack of deposition by the precursor alone, or a window's upper end, is therefore no sign that it's stable. In the other limit, if its carbon can also become graphite with no barrier, which may be too easy, the precursor alone still stops up to 650 °C in rev-vdW-DF2. Other residues, or fragments that don't reach bare C, can still shut the face, so that is no sign of stability either.", "rev-vdW-DF2": 0.0, "r²SCAN+rVV10": 0.0, "optB88-vdW": 0.0, "RPBE": 0.0}, {"member": "RhCl3", "note": "With shared crowding, 50 K. Any metal from the precursor by itself grows at this compound face's rates, though it would soon cover the face, so such growth may be false. AlCl3 leaves as fast as its vapour pressure in the model allows at 50 °C in optB88-vdW. That rate is an upper bound, and the pressure can be several powers of ten off, so any etching, onset or end of growth there is unsure. In rev-vdW-DF2, if it is as volatile as RhI3, RhCl3's dose is over 10,000 times its vapour pressure at 50 to 575 °C, so it would probably just condense there. The model doesn't let it, so any growth there may be false. At 175 to 200 °C in r²SCAN+rVV10 the cycles don't settle, but swing, and their mean is given. Such swings need the model's uniform layer, and may not be real. Near or below the simulated amounts of Cl*, DFT's layers rebuild the face or react, so their saturation is unsure, and a real face may go on reacting.", "rev-vdW-DF2": 0.0, "r²SCAN+rVV10": 0.0, "optB88-vdW": 0.0, "RPBE": 0.0}, {"member": "RhCp(CO)2", "note": "The precursor's carbon has no sink in the model's main runs, so any that stays shuts the face, and limits the growth by assumption. A lack of deposition by the precursor alone, or a window's upper end, is therefore no sign that it's stable. In the other limit, if its carbon can also become graphite with no barrier, which may be too easy, the precursor alone first goes on depositing at 475 °C in rev-vdW-DF2. Only bare C atoms and chains become graphite, so any other fragments can jam the face, and delay that by over 100 K. At 50 °C in optB88-vdW the cycles don't settle, but swing, and their mean is given. Such swings need the model's uniform layer, and may not be real.", "rev-vdW-DF2": 0.0, "r²SCAN+rVV10": 0.0, "optB88-vdW": 0.0, "RPBE": 0.0}, {"member": "RhF6", "note": "AlF or AlF3 or RhF5 leaves as fast as its vapour pressure in the model allows at 375, 425 and 475 to 500 °C in rev-vdW-DF2; 500 to 650 °C in r²SCAN+rVV10; 125, 400 to 425 and 475 to 550 °C in optB88-vdW. That rate is an upper bound, and the pressure can be several powers of ten off, so any etching, onset or end of growth there is unsure. Near or below the simulated amounts of F*, DFT's layers rebuild the face or react, so their saturation is unsure, and a real face may go on reacting.", "rev-vdW-DF2": 0.0, "r²SCAN+rVV10": 0.0, "optB88-vdW": 0.0, "RPBE": 0.0}, {"member": "RhH(PF3)4", "note": "Any metal from the precursor by itself grows at this compound face's rates, though it would soon cover the face, so such growth may be false. AlF3 leaves as fast as its vapour pressure in the model allows at 375 °C in rev-vdW-DF2; 425 °C in optB88-vdW. That rate is an upper bound, and the pressure can be several powers of ten off, so any etching, onset or end of growth there is unsure. Near or below the simulated amounts of AlF*, DFT's layers rebuild the face or react, so their saturation is unsure, and a real face may go on reacting.", "rev-vdW-DF2": 0.0, "r²SCAN+rVV10": 0.0, "optB88-vdW": 0.0, "RPBE": 0.0}, {"member": "[RhCl(CO)2]2", "note": "With shared crowding, 100 K. Any metal from the precursor by itself grows at this compound face's rates, though it would soon cover the face, so such growth may be false. The precursor's carbon has no sink in the model's main runs, so any that stays shuts the face, and limits the growth by assumption. A lack of deposition by the precursor alone, or a window's upper end, is therefore no sign that it's stable. In the other limit, if its carbon can also become graphite with no barrier, which may be too easy, the precursor alone first goes on depositing at 250 °C in rev-vdW-DF2. Only bare C atoms and chains become graphite, so any other fragments can jam the face, and delay that by over 100 K. RhCl3 (which is assumed to be as volatile as RhI3) leaves as fast as its vapour pressure in the model allows at 475 to 575 °C in rev-vdW-DF2; 550 to 650 °C in r²SCAN+rVV10; 525 to 600 °C in optB88-vdW. That rate is an upper bound, and the pressure can be several powers of ten off, so any etching, onset or end of growth there is unsure. At 175 °C in r²SCAN+rVV10 the cycles don't settle, but swing, and their mean is given. Such swings need the model's uniform layer, and may not be real. In rev-vdW-DF2 at 275 to 375 °C a dose converts or removes nearly all of the main solid in the one layer within reach, so with a deeper reach it might go on.", "rev-vdW-DF2": 0.0, "optB88-vdW": 0.0, "RPBE": 0.0}, {"member": "[RhCl(PF3)2]2", "note": "Any metal from the precursor by itself grows at this compound face's rates, though it would soon cover the face, so such growth may be false. AlF3 leaves as fast as its vapour pressure in the model allows at 500 to 525 °C in r²SCAN+rVV10. That rate is an upper bound, and the pressure can be several powers of ten off, so any etching, onset or end of growth there is unsure. At 75 °C in r²SCAN+rVV10, where no growth is given, Rh starts to deposit within 200 more cycles, though perhaps not as the pure film. A functional was run so long at one temperature at most, so growth may start late at others too. At 100 °C in rev-vdW-DF2; 100 and 250 °C in optB88-vdW the cycles don't settle, but swing, and their mean is given. Such swings need the model's uniform layer, and may not be real. In rev-vdW-DF2 at 350 to 400 °C a dose converts or removes nearly all of the main solid in the one layer within reach, so with a deeper reach it might go on. Near or below the simulated amounts of AlF*, DFT's layers rebuild the face or react, so their saturation is unsure, and a real face may go on reacting.", "rev-vdW-DF2": 0.0, "RPBE": 0.0}]}]}